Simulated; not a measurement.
{"property": "segregation of a dopant, solute or vacancy to a planar fault", "host": "GaP", "host_structure": "zinc-blende", "fault": "intrinsic stacking fault on (1 1 1)", "guest": "Al on a site of Ga, neutral", "series": ["Guests on sites of Ga at the intrinsic stacking fault on (1 1 1) in zinc-blende GaP"], "definition": "A segregation energy is that of the cell with the guest at a site, less that with it at the reference, 12.2 Å from the fault's middle. A negative one means that the fault binds the guest. The record is for this charge alone, which needn't be the stable one.", "method": "r²SCAN in VASP 6.6.1, with plane waves and PAW, in a fixed periodic cell of 192 sites, in which the faults lie 25 Å apart and the guest 13.4 Å from its images. The learned potential PET-MAD, which knows no charge, relaxed 24 starts, with the guest or its neighbours pushed off each site. r²SCAN relaxed every atom, from each ideal site, shaken and without symmetry. It took the PAW files P, Ga and Al, and our own optimiser moved the atoms. Any Bader charges are critic2's, on VASP's grid, and any moments are within the PAW spheres. The plane waves had a cutoff of 350 eV, with Gaussian smearing of 0.01 eV, and energies are taken to zero width. The k-mesh was 2×2×1, shifted off Γ. Each final structure was run with and without spin, unless it had closed shells and a gap of over 0.4 eV, and the lower state kept. HSE06 and PBEsol repeated the main sites as single points on r²SCAN's structures, at 350 and 350 eV. The structures were scaled by 1.001 for PBEsol, which brings the pure host to that functional's own volume. HSE06 began from r²SCAN's spin, at the one k-point (¼, ¼, ¼) and with a coarser grid for the orbitals, and its energies add r²SCAN's change from those to its own mesh and grid. There is no spin–orbit coupling, and no vibration or temperature. Neighbours are listed out to 2.89 Å, or to 1.22 times the nearest one's distance if that is more. The clean fault's and the perfect crystal's values are from smaller cells, with their own meshes and cutoffs.", "known_errors": "No segregation energy has been checked against a measurement. Wider or longer cells moved ten guests' energies by 0.003 eV (3%) on average, and at most by 0.019. A search with about three times the starts, and harder shakes, changed one of 32 cases drawn at random by over 0.01 eV: an interstitial H, by 0.08. None of those guests had a lone pair. Any checks and tests that are quoted were made in another program, our DFT code, on like cells. On 33 cases in semiconductors, the two programs' segregation energies differed on average by 0.005 eV (2%) in r²SCAN and 0.004 (2%) in HSE06, and at most by 0.04 of 1.5 eV.", "segregation_energy_on_the_site_nearest_the_fault's_middle_eV": {"r2SCAN": -0.009, "HSE06": -0.008, "PBEsol": -0.01}, "agreement": "Every method is within 0.01 of zero.", "sites": [{"height_ang": 0.4, "segregation_energy_eV": {"r2SCAN": -0.009, "HSE06": -0.008, "PBEsol": -0.01}, "r2SCAN": {"without_the_guest": {"stacking": "hexagonal", "neighbours_ang": "3 P at 2.369, 1 P at 2.377"}, "neighbours_ang": "3 P at 2.365, 1 P at 2.376", "move_off_the_site_ang": 0.01, "bader_charge_e": 2.1, "gap_on_a_mesh_that_misses_the_band_edges_eV": 2.07}}, {"height_ang": -2.78, "segregation_energy_eV": {"r2SCAN": -0.003, "HSE06": -0.002, "PBEsol": -0.002}, "r2SCAN": {"without_the_guest": {"stacking": "hexagonal", "neighbours_ang": "3 P at 2.369, 1 P at 2.377"}, "neighbours_ang": "3 P at 2.365, 1 P at 2.372", "move_off_the_site_ang": 0.0, "bader_charge_e": 2.1, "gap_on_a_mesh_that_misses_the_band_edges_eV": 2.06}}, {"height_ang": 3.57, "segregation_energy_eV": {"r2SCAN": -0.008}, "r2SCAN": {"without_the_guest": {"stacking": "cubic", "neighbours_ang": "4 P at 2.368"}, "neighbours_ang": "4 P at 2.363", "move_off_the_site_ang": 0.01, "bader_charge_e": 2.1, "gap_on_a_mesh_that_misses_the_band_edges_eV": 2.07}}, {"height_ang": -5.94, "segregation_energy_eV": {"r2SCAN": -0.002}, "r2SCAN": {"without_the_guest": {"stacking": "cubic", "neighbours_ang": "4 P at 2.367"}, "neighbours_ang": "4 P at 2.362", "move_off_the_site_ang": 0.0, "bader_charge_e": 2.1, "gap_on_a_mesh_that_misses_the_band_edges_eV": 2.07}}, {"height_ang": 9.88, "segregation_energy_eV": {"r2SCAN": 0.0}, "r2SCAN": {"without_the_guest": {"stacking": "cubic", "neighbours_ang": "4 P at 2.367"}, "neighbours_ang": "4 P at 2.362", "move_off_the_site_ang": 0.0, "bader_charge_e": 2.1, "gap_on_a_mesh_that_misses_the_band_edges_eV": 2.06}}, {"height_ang": -12.25, "role": "the reference", "stands_at_eV": 0.0, "r2SCAN": {"without_the_guest": {"stacking": "cubic", "neighbours_ang": "4 P at 2.367"}, "neighbours_ang": "4 P at 2.363", "move_off_the_site_ang": 0.0, "bader_charge_e": 2.1, "gap_on_a_mesh_that_misses_the_band_edges_eV": 2.06}}], "change_in_the_fault's_energy_for_each_percent_of_those_sites_mJ_per_m2": {"about": "It's an estimate for dilute guests spread at random, with no segregation. One part sums the energies on the 4 atomic planes of Ga nearest the fault, and is uncertain by about 0.2, from the reference alone. The other is from the fault's own stress, as each per cent changes the lattice by +0.001%, taken as alike along all axes.", "r2SCAN": -0.3, "its_parts": {"from_the_sites": -0.3, "from_the_lattice": 0.0}}, "relaxation_volume_at_the_reference_from_the_cell's_pressure_r2SCAN_ang3": 0.1, "clean_fault_r2SCAN": {"energy_mJ_per_m2": 45.1, "expansion_along_the_normal_ang": 0.031, "volume_for_each_site_ang3": 20.44}, "perfect_crystal_r2SCAN": {"space_group": "F-43m (216)", "unstrained_cell_to_which_the_indices_refer": {"a_ang": 5.466, "b_ang": 5.466, "c_ang": 5.466, "alpha": 90.0, "beta": 90.0, "gamma": 90.0}, "bulk_modulus_at_fixed_shape_and_sites_GPa": 91, "unstrained_gap_on_its_own_denser_mesh_eV": 1.9}, "structures_r2SCAN": {"about": "The atoms are those nearest the guest, in Å from it, with z along the fault's normal.", "cell_ang": [[11.596, -6.695, 0.0], [0.0, 13.39, 0.0], [0.0, 0.0, 25.28]], "at_a_height_of_0.4_ang": ["Al 0.000 0.000 0.000", "P 1.931 -1.114 -0.788", "P -1.930 -1.114 -0.790", "P 0.001 2.230 -0.788", "P 0.002 0.001 2.376", "Ga -1.934 -3.348 0.007", "Ga 1.934 -3.348 0.007", "Ga -3.866 -0.001 0.007", "Ga 3.867 -0.001 0.007", "Ga -1.932 3.349 0.007", "Ga 1.933 3.350 0.007", "Ga 0.000 2.235 -3.166", "Ga 1.935 -1.116 -3.166", "Ga -1.934 -1.116 -3.169", "Ga -1.929 -1.114 3.175", "Ga 0.001 2.231 3.177", "Ga 1.933 -1.115 3.177", "P 0.001 0.002 -3.961"], "at_the_reference": ["Al 0.000 0.000 0.000", "P 1.928 1.114 -0.788", "P -0.001 -2.227 -0.787", "P -0.001 0.000 2.364", "P -1.930 1.114 -0.788", "Ga 3.864 0.001 0.001", "Ga 1.931 -3.348 0.001", "Ga 1.933 1.117 -3.156", "Ga 1.933 3.348 0.001", "Ga -0.002 -2.233 -3.156", "Ga -3.866 0.001 0.001", "Ga -1.933 -3.349 0.000", "Ga 1.931 -1.115 3.160", "Ga -0.001 2.231 3.159", "Ga -1.935 3.348 0.001", "Ga -1.933 -1.116 3.159", "Ga -1.936 1.117 -3.157"]}, "run_times": ["r²SCAN relaxation of the perfect crystal, in VASP (2 atoms): 101 s on 16 vCPUs (AMD EPYC).", "r²SCAN relaxation of a fault, with single points of it and of the perfect crystal, in VASP (16 atoms): 379 s on 32 vCPUs (AMD EPYC).", "a search of a guest's sites and forms on the learned potential PET-MAD (192 atoms): 91 s on 16 vCPUs (AMD EPYC).", "r²SCAN runs of the wide cell without a guest, in VASP, 2 runs (192 atoms): 446 to 2,044 s each on 32 vCPUs (AMD EPYC).", "r²SCAN relaxation and single point of a guest at one site, in VASP, 6 runs (192 atoms): 866 to 1,446 s each on 32 vCPUs (AMD EPYC).", "HSE06 single points on r²SCAN's structures, in VASP, 3 runs (192 atoms): 1,569 to 1,923 s each on 32 vCPUs (AMD EPYC).", "PBEsol search for the perfect crystal's volume, in VASP (2 atoms): 11 s on 16 vCPUs (AMD EPYC).", "PBEsol single points on r²SCAN's structures, in VASP, 3 runs (192 atoms): 231 to 292 s each on 32 vCPUs (AMD EPYC)."]}